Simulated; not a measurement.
{"series": "Wet etching by water, helped by H₃PO₄, with 3 further water molecules: Si–H, with OH or SiH₃ on the centre", "what_changes": "the number of SiH₃ groups on the centre", "about": "These values are gathered from the members' own records, and the series may have further members that aren't given here. A pair of members is compared in the methods that have both. The methods disagree on it if two put it in opposite orders, each by more than any stated margin, and it's otherwise too close to tell if one is within that margin. Signs are counted likewise. A percentage is null where the mean size is within the margin. Agreement between methods doesn't show that they're right.", "quantities": [{"quantity": "the free-energy barrier at 25 °C, in kJ/mol, as the largest rise from the separate reactants, their complex or an intermediate", "methods_and_checks": ["Each cluster is a free molecule, whose name gives the bond that breaks after a dash, or as atoms 1 and 2 of its SMILES, and one step's rate isn't a film's etch rate. The functionals' values are def2-TZVPD single points by PySCF 2.15.1, in SMD water unless another continuum is named, on B3LYP-D4's structures, which a learned potential proposed, and with B3LYP-D4's vibrations. Any CCSD(T) is Psi4 1.11's DLPNO, with MP2's correction to the basis limit and ωB97M-V's solvation. The separate reactants are the cluster alone, and the etchant with its waters, each at 1 mol/L but for water, which is pure. Every method's barrier is along the path whose top is the lowest found by ωB97M-V, though it may start from a minimum beside that path, and every method's highest free energy is on that same path, which needn't be the lowest by the other methods. These calculations missed their check against measurements. ωB97M-V's barriers are 13 kJ/mol (17%) off on average for molecules in water, and order 49 of 53 clearly different pairs rightly, but its differences are about as far off as the measured ones are large. Against films' etch rates it's 27 kJ/mol (30%) off for Si, Ge and their compounds, and 44 (54%) too low for metals' oxides. It orders only 24 of 35 clear pairs of films rightly, and wrongly makes nitride faster than silica in dilute HF, and Ge slower than Si in H₂O₂.", "Water's own path also runs in such a bath, so a barrier above water's doesn't mean that this etchant slows the step."], "members": [{"member": "Si(OH)₃–H", "note": "Associative.", "ωB97M-V": 105.2, "PBE0-D3(BJ)": 93.0, "r²SCAN-D4": 79.9, "LC-ωPBE-D3(BJ)": 100.6, "ωB97M-V in C-PCM": 109.4}, {"member": "Si(SiH₃)(OH)₂–H", "note": "Associative.", "ωB97M-V": 94.5, "PBE0-D3(BJ)": 78.5, "r²SCAN-D4": 73.3, "LC-ωPBE-D3(BJ)": 91.2, "ωB97M-V in C-PCM": 92.3}, {"member": "Si(SiH₃)₂(OH)–H", "note": "Associative.", "ωB97M-V": 107.5, "PBE0-D3(BJ)": 97.9, "r²SCAN-D4": 92.5, "LC-ωPBE-D3(BJ)": 106.1, "ωB97M-V in C-PCM": 113.4}, {"member": "Si(SiH₃)₃–H", "note": "Direct.", "ωB97M-V": 148.3, "PBE0-D3(BJ)": 140.5, "r²SCAN-D4": 133.2, "LC-ωPBE-D3(BJ)": 144.3, "ωB97M-V in C-PCM": 157.5}], "agreement": {"margin": 4.0, "all methods": {"on_each_member's_sign": {"agree": 4, "disagree": 0}, "on_each_pair's_order": {"agree": 5, "disagree": 0, "too_close_to_tell": 1}}, "PBE0-D3(BJ) against ωB97M-V": {"on_each_member's_sign": {"agree": 4, "disagree": 0}, "on_each_pair's_order": {"agree": 5, "disagree": 0, "too_close_to_tell": 1}, "mean_difference": -11.4, "mean_absolute_difference_as_percent_of_the_mean_size": 10.0, "mean_absolute_difference_in_changes_between_members_as_percent_of_their_mean_size": 16.6}, "r²SCAN-D4 against ωB97M-V": {"on_each_member's_sign": {"agree": 4, "disagree": 0}, "on_each_pair's_order": {"agree": 5, "disagree": 0, "too_close_to_tell": 1}, "mean_difference": -19.2, "mean_absolute_difference_as_percent_of_the_mean_size": 16.8, "mean_absolute_difference_in_changes_between_members_as_percent_of_their_mean_size": 22.6}, "LC-ωPBE-D3(BJ) against ωB97M-V": {"on_each_member's_sign": {"agree": 4, "disagree": 0}, "on_each_pair's_order": {"agree": 5, "disagree": 0, "too_close_to_tell": 1}, "mean_difference": -3.33, "mean_absolute_difference_as_percent_of_the_mean_size": 2.9, "mean_absolute_difference_in_changes_between_members_as_percent_of_their_mean_size": 6.3}, "ωB97M-V in C-PCM against ωB97M-V": {"on_each_member's_sign": {"agree": 4, "disagree": 0}, "on_each_pair's_order": {"agree": 5, "disagree": 0, "too_close_to_tell": 1}, "mean_difference": 4.27, "mean_absolute_difference_as_percent_of_the_mean_size": 4.7, "mean_absolute_difference_in_changes_between_members_as_percent_of_their_mean_size": 21.9}}}, {"quantity": "the path's highest free energy above the separate reactants at 25 °C, in kJ/mol", "methods_and_checks": ["Each cluster is a free molecule, whose name gives the bond that breaks after a dash, or as atoms 1 and 2 of its SMILES, and one step's rate isn't a film's etch rate. The functionals' values are def2-TZVPD single points by PySCF 2.15.1, in SMD water unless another continuum is named, on B3LYP-D4's structures, which a learned potential proposed, and with B3LYP-D4's vibrations. Any CCSD(T) is Psi4 1.11's DLPNO, with MP2's correction to the basis limit and ωB97M-V's solvation. The separate reactants are the cluster alone, and the etchant with its waters, each at 1 mol/L but for water, which is pure. Every method's barrier is along the path whose top is the lowest found by ωB97M-V, though it may start from a minimum beside that path, and every method's highest free energy is on that same path, which needn't be the lowest by the other methods. These calculations missed their check against measurements. ωB97M-V's barriers are 13 kJ/mol (17%) off on average for molecules in water, and order 49 of 53 clearly different pairs rightly, but its differences are about as far off as the measured ones are large. Against films' etch rates it's 27 kJ/mol (30%) off for Si, Ge and their compounds, and 44 (54%) too low for metals' oxides. It orders only 24 of 35 clear pairs of films rightly, and wrongly makes nitride faster than silica in dilute HF, and Ge slower than Si in H₂O₂.", "Water's own path also runs in such a bath, so a barrier above water's doesn't mean that this etchant slows the step."], "members": [{"member": "Si(OH)₃–H", "ωB97M-V": 105.2, "PBE0-D3(BJ)": 93.0, "r²SCAN-D4": 79.9, "LC-ωPBE-D3(BJ)": 100.6, "ωB97M-V in C-PCM": 109.4}, {"member": "Si(SiH₃)(OH)₂–H", "ωB97M-V": 94.5, "PBE0-D3(BJ)": 78.5, "r²SCAN-D4": 73.3, "LC-ωPBE-D3(BJ)": 91.2, "ωB97M-V in C-PCM": 92.3}, {"member": "Si(SiH₃)₂(OH)–H", "ωB97M-V": 107.5, "PBE0-D3(BJ)": 97.9, "r²SCAN-D4": 92.5, "LC-ωPBE-D3(BJ)": 106.1, "ωB97M-V in C-PCM": 113.4}, {"member": "Si(SiH₃)₃–H", "ωB97M-V": 148.3, "PBE0-D3(BJ)": 140.5, "r²SCAN-D4": 133.2, "LC-ωPBE-D3(BJ)": 144.3, "ωB97M-V in C-PCM": 157.5}], "agreement": {"margin": 4.0, "all methods": {"on_each_member's_sign": {"agree": 4, "disagree": 0}, "on_each_pair's_order": {"agree": 5, "disagree": 0, "too_close_to_tell": 1}}, "PBE0-D3(BJ) against ωB97M-V": {"on_each_member's_sign": {"agree": 4, "disagree": 0}, "on_each_pair's_order": {"agree": 5, "disagree": 0, "too_close_to_tell": 1}, "mean_difference": -11.4, "mean_absolute_difference_as_percent_of_the_mean_size": 10.0, "mean_absolute_difference_in_changes_between_members_as_percent_of_their_mean_size": 16.6}, "r²SCAN-D4 against ωB97M-V": {"on_each_member's_sign": {"agree": 4, "disagree": 0}, "on_each_pair's_order": {"agree": 5, "disagree": 0, "too_close_to_tell": 1}, "mean_difference": -19.2, "mean_absolute_difference_as_percent_of_the_mean_size": 16.8, "mean_absolute_difference_in_changes_between_members_as_percent_of_their_mean_size": 22.6}, "LC-ωPBE-D3(BJ) against ωB97M-V": {"on_each_member's_sign": {"agree": 4, "disagree": 0}, "on_each_pair's_order": {"agree": 5, "disagree": 0, "too_close_to_tell": 1}, "mean_difference": -3.33, "mean_absolute_difference_as_percent_of_the_mean_size": 2.9, "mean_absolute_difference_in_changes_between_members_as_percent_of_their_mean_size": 6.3}, "ωB97M-V in C-PCM against ωB97M-V": {"on_each_member's_sign": {"agree": 4, "disagree": 0}, "on_each_pair's_order": {"agree": 5, "disagree": 0, "too_close_to_tell": 1}, "mean_difference": 4.27, "mean_absolute_difference_as_percent_of_the_mean_size": 4.7, "mean_absolute_difference_in_changes_between_members_as_percent_of_their_mean_size": 21.9}}}]}